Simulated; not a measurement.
{"series": "Wet etching by H₃PO₄ with H₃O⁺, with 3 further water molecules: Si–N(SiH₃)₂, with NH₂ or F on the centre", "what_changes": "the number of F groups on the centre", "about": "These values are gathered from the members' own records, and the series may have further members that aren't given here. A pair of members is compared in the methods that have both. The methods disagree on it if two put it in opposite orders, each by more than any stated margin, and it's otherwise too close to tell if one is within that margin. Signs are counted likewise. A percentage is null where the mean size is within the margin. Agreement between methods doesn't show that they're right.", "quantities": [{"quantity": "the free-energy barrier at 25 °C, in kJ/mol, as the largest rise from the separate reactants, their complex or an intermediate", "methods_and_checks": ["Each cluster is a free molecule, whose name gives the bond that breaks after a dash, or as atoms 1 and 2 of its SMILES, and one step's rate isn't a film's etch rate. The functionals' values are def2-TZVPD single points by PySCF 2.15.1, in SMD water unless another continuum is named, on B3LYP-D4's structures, which a learned potential proposed, and with B3LYP-D4's vibrations. Any CCSD(T) is Psi4 1.11's DLPNO, with MP2's correction to the basis limit and ωB97M-V's solvation. The separate reactants are the cluster alone, and the etchant with its waters, each at 1 mol/L but for water, which is pure. Every method's barrier is along the path whose top is the lowest found by ωB97M-V, though it may start from a minimum beside that path, and every method's highest free energy is on that same path, which needn't be the lowest by the other methods. These calculations missed their check against measurements. ωB97M-V's barriers are 13 kJ/mol (17%) off on average for molecules in water, and order 49 of 53 clearly different pairs rightly, but its differences are about as far off as the measured ones are large. Against films' etch rates it's 27 kJ/mol (30%) off for Si, Ge and their compounds, and 44 (54%) too low for metals' oxides. It orders only 24 of 35 clear pairs of films rightly, and wrongly makes nitride faster than silica in dilute HF, and Ge slower than Si in H₂O₂.", "The etchant's parts start together, and the cost of bringing them together from a dilute bath is left out."]}, {"quantity": "the path's highest free energy above the separate reactants at 25 °C, in kJ/mol", "methods_and_checks": ["Each cluster is a free molecule, whose name gives the bond that breaks after a dash, or as atoms 1 and 2 of its SMILES, and one step's rate isn't a film's etch rate. The functionals' values are def2-TZVPD single points by PySCF 2.15.1, in SMD water unless another continuum is named, on B3LYP-D4's structures, which a learned potential proposed, and with B3LYP-D4's vibrations. Any CCSD(T) is Psi4 1.11's DLPNO, with MP2's correction to the basis limit and ωB97M-V's solvation. The separate reactants are the cluster alone, and the etchant with its waters, each at 1 mol/L but for water, which is pure. Every method's barrier is along the path whose top is the lowest found by ωB97M-V, though it may start from a minimum beside that path, and every method's highest free energy is on that same path, which needn't be the lowest by the other methods. These calculations missed their check against measurements. ωB97M-V's barriers are 13 kJ/mol (17%) off on average for molecules in water, and order 49 of 53 clearly different pairs rightly, but its differences are about as far off as the measured ones are large. Against films' etch rates it's 27 kJ/mol (30%) off for Si, Ge and their compounds, and 44 (54%) too low for metals' oxides. It orders only 24 of 35 clear pairs of films rightly, and wrongly makes nitride faster than silica in dilute HF, and Ge slower than Si in H₂O₂.", "The etchant's parts start together, and the cost of bringing them together from a dilute bath is left out."], "members": [{"member": "Si(NH₂)₃–N(SiH₃)₂", "ωB97M-V": -4.3, "PBE0-D3(BJ)": -8.6, "r²SCAN-D4": -7.4, "LC-ωPBE-D3(BJ)": -8.9, "ωB97M-V in C-PCM": 7.9}, {"member": "Si(NH₂)₂F–N(SiH₃)₂", "ωB97M-V": 4.2, "PBE0-D3(BJ)": 2.5, "r²SCAN-D4": 2.0, "LC-ωPBE-D3(BJ)": 3.4, "ωB97M-V in C-PCM": 17.1}, {"member": "Si(NH₂)F₂–N(SiH₃)₂", "ωB97M-V": 18.7, "PBE0-D3(BJ)": 16.8, "r²SCAN-D4": 16.9, "LC-ωPBE-D3(BJ)": 19.2, "ωB97M-V in C-PCM": 27.3}, {"member": "SiF₃–N(SiH₃)₂", "ωB97M-V": 49.3, "PBE0-D3(BJ)": 48.7, "r²SCAN-D4": 46.6, "LC-ωPBE-D3(BJ)": 49.0, "ωB97M-V in C-PCM": 64.5}], "agreement": {"margin": 4.0, "all methods": {"on_each_member's_sign": {"agree": 2, "disagree": 1, "too_close_to_tell": 1}, "on_each_pair's_order": {"agree": 6, "disagree": 0}}, "PBE0-D3(BJ) against ωB97M-V": {"on_each_member's_sign": {"agree": 3, "disagree": 0, "too_close_to_tell": 1}, "on_each_pair's_order": {"agree": 6, "disagree": 0}, "mean_difference": -2.12, "mean_absolute_difference_as_percent_of_the_mean_size": 11.1, "mean_absolute_difference_in_changes_between_members_as_percent_of_their_mean_size": 6.4}, "r²SCAN-D4 against ωB97M-V": {"on_each_member's_sign": {"agree": 3, "disagree": 0, "too_close_to_tell": 1}, "on_each_pair's_order": {"agree": 6, "disagree": 0}, "mean_difference": -2.45, "mean_absolute_difference_as_percent_of_the_mean_size": 12.8, "mean_absolute_difference_in_changes_between_members_as_percent_of_their_mean_size": 2.5}, "LC-ωPBE-D3(BJ) against ωB97M-V": {"on_each_member's_sign": {"agree": 3, "disagree": 0, "too_close_to_tell": 1}, "on_each_pair's_order": {"agree": 6, "disagree": 0}, "mean_difference": -1.3, "mean_absolute_difference_as_percent_of_the_mean_size": 8.1, "mean_absolute_difference_in_changes_between_members_as_percent_of_their_mean_size": 9.0}, "ωB97M-V in C-PCM against ωB97M-V": {"on_each_member's_sign": {"agree": 3, "disagree": 1}, "on_each_pair's_order": {"agree": 6, "disagree": 0}, "mean_difference": 12.2, "mean_absolute_difference_as_percent_of_the_mean_size": 63.9, "mean_absolute_difference_in_changes_between_members_as_percent_of_their_mean_size": 11.7}}}]}